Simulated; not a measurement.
{"formula": "Ba4MgIr3O12", "space_group": "R-3m", "property": "plasma frequency and Fermi velocity", "method": {"name": "r²SCAN", "program": "The DFT code and BoltzTraP2 26.3.1", "known_error": "In our tests on 28 metals, its plasma frequencies missed the measured ones by 13% in the median and were mostly too high, most of all in the magnets Fe and FeSn, at 1.7 and 2.6 times the measured."}, "notes": ["BoltzTraP2 interpolated the bands from 213 irreducible k-points. The sums over the Fermi surface are at 300 K, without spin–orbit coupling. The plasma frequency is Drude's, unscreened. All electrons are taken to have one mean free path λ, which isn't calculated. Correlations that make electrons heavier are left out.", "These are the figures of the magnetic order that is given, and can change much with that order.", "The remaining notes are on the crystal's structure and ground state.", "Without a U, r²SCAN can turn an insulating oxide or halide with moments into a metal.", "The magnetic orders were compared without spin–orbit coupling, which is strong on Ir, and can change which is lowest.", "r²SCAN can give a metal moments that are too large, or that the real one lacks, and can choose the wrong order."], "caution": "The crystal's structure or ground state is in some doubt; see the notes after the results.", "values": {"plasma_frequency_eV": 0.76, "rms_fermi_velocity_1e5_m_per_s": 0.66, "resistivity_times_mean_free_path_1e-16_ohm_m2": 62.3, "lowest_plasma_frequency_eV": 0.68, "highest_plasma_frequency_eV": 0.79, "resistivity_times_mean_free_path_along_best_axis_1e-16_ohm_m2": 58.1, "resistivity_times_mean_free_path_along_worst_axis_1e-16_ohm_m2": 72.7}, "structure": {"cell": {"a": 5.772, "c": 28.816}, "sites": [["Ba", "6c", 0, 0, 0.1242], ["Ba", "6c", 0, 0, 0.2905], ["Mg", "3a", 0, 0, 0], ["Ir", "3b", 0, 0, 0.5], ["Ir", "6c", 0, 0, 0.4111], ["O", "18h", 0.1569, 0.8431, 0.4559], ["O", "18h", 0.1617, 0.8383, 0.6257]], "relaxed_in": "r²SCAN", "starting_structure": "a guess, made by putting other elements into another crystal's structure, and relaxing or resizing it with learned potentials"}, "ground_state": {"method": "r²SCAN", "program": "dft", "energy_above_hull_meV_per_atom": 0, "magnetic_order": "antiferromagnetic"}, "notes_on_the_results": {"notes": ["The plasma frequency is 0.79 eV in the ab plane and 0.68 along c, with a root mean square of 0.76. On their own k-mesh, these sums have 0.69 states per eV and atom at the Fermi level.", "The resistivity times λ is 58.1 × 10⁻¹⁶ Ω m² in the ab plane and 72.7 along c, with a harmonic mean of 62.3.", "The remaining notes are on the crystal's structure and ground state.", "The Ir ions lie on a symmetry axis and, by a rough count from the net moment, may have their d level partly filled. Uniform strains that split it led to no clearly lower state, but no run started from a Jahn–Teller distortion that alternates from ion to ion. So r²SCAN could have missed a gap that needs such a distortion, or an order of the orbitals or charges."]}, "run_times": {"this_property": ["r²SCAN single point with band energies, 5 runs (20 atoms, 392 k-points, spin-polarised): from 31 s (bands at 35 k-points) to 1.8 min (bands at 320 k-points) on 16 vCPUs (AMD EPYC), summing to 6.2 min.", "BoltzTraP2, band interpolation and Boltzmann transport, 3 runs (20 atoms, 8 bands): from 4 s (35 irreducible k-points) to 5 s (213 irreducible k-points) on 4 vCPUs (AMD EPYC), summing to 13 s.", "Together these used 1.7 vCPU-hours."]}}